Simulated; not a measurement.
{"formula": "V4CrSi3", "space_group": "I4/mcm", "property": "plasma frequency and Fermi velocity", "method": {"name": "r²SCAN", "program": "The DFT code and BoltzTraP2 26.3.1", "known_error": "In our tests on 28 metals, its plasma frequencies missed the measured ones by 13% in the median and were mostly too high, most of all in the magnets Fe and FeSn, at 1.7 and 2.6 times the measured."}, "notes": ["BoltzTraP2 interpolated the bands from 150 irreducible k-points. The sums over the Fermi surface are at 300 K, without spin–orbit coupling. The plasma frequency is Drude's, unscreened. All electrons are taken to have one mean free path λ, which isn't calculated. Correlations that make electrons heavier are left out.", "These are the figures of the magnetic order that is given, and can change much with that order.", "The remaining notes are on the crystal's structure and ground state.", "r²SCAN can give a metal moments that are too large, or that the real one lacks, and can choose the wrong order."], "values": {"plasma_frequency_eV": 1.75, "rms_fermi_velocity_1e5_m_per_s": 1.51, "resistivity_times_mean_free_path_1e-16_ohm_m2": 26.9, "lowest_plasma_frequency_eV": 1.61, "highest_plasma_frequency_eV": 2.0, "resistivity_times_mean_free_path_along_best_axis_1e-16_ohm_m2": 21.5, "resistivity_times_mean_free_path_along_worst_axis_1e-16_ohm_m2": 30.7}, "structure": {"cell": {"a": 9.312, "c": 4.678}, "sites": [["V", "16k", 0.0765, 0.2238, 0], ["Cr", "4b", 0, 0.5, 0.25], ["Si", "4a", 0, 0, 0.25], ["Si", "8h", 0.1641, 0.6641, 0]], "relaxed_in": "r²SCAN", "starting_structure": "a guess, made by putting other elements into another crystal's structure, and relaxing or resizing it with learned potentials"}, "ground_state": {"method": "r²SCAN", "program": "dft", "energy_above_hull_meV_per_atom": 0, "magnetic_order": "antiferromagnetic"}, "notes_on_the_results": {"notes": ["The plasma frequency is 1.61 eV in the ab plane and 2.00 along c, with a root mean square of 1.75. On their own k-mesh, these sums have 0.65 states per eV and atom at the Fermi level.", "The resistivity times λ is 30.7 × 10⁻¹⁶ Ω m² in the ab plane and 21.5 along c, with a harmonic mean of 26.9."]}, "run_times": {"this_property": ["r²SCAN single point with band energies, 5 runs (32 atoms, 324 k-points, spin-polarised): from 56 s (bands at 30 k-points) to 3.1 min (bands at 320 k-points) on 16 vCPUs (AMD EPYC), summing to 10 min.", "BoltzTraP2, band interpolation and Boltzmann transport, 3 runs (32 atoms): from 4 s (32 bands, 30 irreducible k-points) to 5 s (36 bands, 150 irreducible k-points) on 4 vCPUs (AMD EPYC), summing to 13 s.", "Together these used 2.7 vCPU-hours."]}}